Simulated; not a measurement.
{"property": "cleavage", "host": "V", "plane": [1, 1, 1], "method": "r²SCAN in VASP 6.6.1 (a patched build), with plane waves and PAW.", "no_result": "The electrons didn't converge.", "run_times": ["r²SCAN relaxation of the crystal, in VASP (1 atoms): 235 s on 16 vCPUs (AMD EPYC).", "a search of cuts and their faces on the learned potential PET-MAD (18 atoms): 94 s on 16 vCPUs (AMD EPYC).", "r²SCAN relaxation of a slab, in VASP, 2 runs (18 atoms): 3,532 to 14,814 s each on 16 vCPUs (AMD EPYC).", "a relaxation, in VASP, with no result: 35,368 s on 16 vCPUs (AMD EPYC).", "r²SCAN single point of the closed cell, in VASP (18 atoms): 814 s on 16 vCPUs (AMD EPYC).", "a single point, in VASP, with no result: 29,162 s on 16 vCPUs (AMD EPYC).", "a search of faces in a wider cell on the learned potential PET-MAD (36 atoms): 151 s on 16 vCPUs (Intel Xeon).", "r²SCAN phonons and stiffness of the unstrained crystal, in VASP (32 atoms): 3,029 s on 32 vCPUs (AMD EPYC)."]}